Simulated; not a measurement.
{"formula": "LaYAl6", "space_group": "R3m", "property": "Bader charges", "method": {"name": "r²SCAN, with Bader's analysis of the density", "program": "our DFT code", "known_error": "In our tests on over 100 crystals, our DFT code's and VASP's mean charges of an element differed by 0.01 e in the median, and by about 0.3 e at most, in perchlorates, where our DFT code's match a calculation with all the electrons."}, "notes": ["Sites are numbered by element in the order of the structure's list, and are given only where an element's atoms differ by 0.05 e or more.", "A Bader charge is not an oxidation state: in a salt it's usually smaller, and in an alloy it also counts how the atoms share the space.", "Our own script averages the atoms' charges, and gives any maximum of the density on a bond between two like atoms of a non-metal or metalloid to those atoms.", "Electrons between the atoms, as in an electride, count as an atom's unless the density has a maximum there."], "caution": "The crystal's structure or ground state is in some doubt; see the notes after the results.", "values": {"mean_charges_e": {"La": 1.06, "Y": 1.45, "Al": -0.42}, "charges_of_unlike_sites_e": {"Al1": -0.42, "Al2": -0.45, "Al3": -0.35, "Al4": -0.38, "Al5": -0.43, "Al6": -0.48}, "mean_basin_volumes_Å3": {"La": 22.9, "Y": 16.8, "Al": 21.1}}, "structure": {"cell": {"a": 6.425, "c": 41.934}, "sites": [["La", "3a", 0, 0, 0], ["La", "3a", 0, 0, 0.1083], ["La", "3a", 0, 0, 0.5007], ["Y", "3a", 0, 0, 0.3922], ["Y", "3a", 0, 0, 0.6081], ["Y", "3a", 0, 0, 0.8936], ["Al", "9b", 0.1379, 0.8621, 0.7213], ["Al", "9b", 0.1391, 0.8609, 0.2224], ["Al", "9b", 0.1582, 0.8418, 0.8344], ["Al", "9b", 0.1639, 0.8361, 0.3331], ["Al", "9b", 0.1937, 0.8063, 0.4447], ["Al", "9b", 0.1942, 0.8058, 0.9449]], "relaxed_in": "r²SCAN", "starting_structure": "a guess, made by putting other elements into another crystal's structure, and relaxing or resizing it with learned potentials"}, "ground_state": {"method": "r²SCAN", "program": "our DFT code", "energy_above_hull_meV_per_atom": 45, "magnetic_order": "none"}, "notes_on_the_results": {"notes": ["The remaining notes are on the crystal's structure and ground state.", "Another structure of this formula, one built by analogy with a form of PrYAl₆, in space group P-6m2, lies 30 meV per atom below the crystal."]}, "run_times": {"this_property": ["Our DFT code, r²SCAN single point with Bader charges (24 atoms, 242 k-points): 23 s on 16 vCPUs (AMD EPYC)."]}}